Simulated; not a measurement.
{"reaction": "Zn(C2H5)2 + SiHCl3 → Zn(SiCl3)(C2H5) + C2H6", "what": "Silylation in the gas: the SiCl3 of SiHCl3 takes the place of C2H5 on Zn, and that leaves with its H.", "about": "One reaction of two uncharged molecules in the gas. The first is a precursor for atomic layer or chemical vapour deposition, a fragment of one or the product of its earlier exchanges, and the other a co-reactant, etchant, by-product or radical that it may meet. Such reactions run where doses overlap, and are only analogues of those on a surface. The reaction was listed by rule, so the same pair may react faster in another way, and its molecules may never have been made. Each is taken as a monomer, though some, such as BH3 and many of Al's, dimerise. Formulas show which atoms are joined, and no multiple bonds.", "method": {"program": "PySCF 2.15.1, in Gaussian basis sets with density fitting. Elements beyond Kr have scalar-relativistic core potentials, and lighter ones no relativity.", "search": "The learned potential OrbMol-v2 searched each molecule's shapes, conformers and spins. It sought the path from random guesses with the bonds half made, and by drawing the free molecules together, and followed each saddle down on both sides. Isomers of one complex are taken to interconvert freely.", "structures": "The lowest few forms of each molecule and the lowest path's saddles were relaxed in ωB97X-D3(BJ), in def2-TZVP with def2-SVP on C and H. So were that path's intermediates, and the reactants' complex and the deepest one where the potential binds them by over 34 kJ/mol, in one whole spin. That functional also gave the harmonic vibrations (by finite differences), the dipoles, the Mayer bond orders and the Hirshfeld charges, whose free atoms are spherical, spin-restricted Hartree–Fock ones.", "energies": "Single points on those structures in def2-TZVPD, with no counterpoise correction. ωB97M-V is the main method, and each molecule has the spin that is lowest in it. Open shells are unrestricted, and so is a singlet saddle, pair's complex or molecule with a partly filled d shell, where ωB97X-D3(BJ) finds that lower. Those states were tested for stability only in that functional, from which the others start. The d⁰ molecules of Cr, Ru and Os were tested too, unless a doubt says otherwise, but are taken as open shells only where all four functionals prefer that by 8 kJ/mol or more, since exact exchange favours it. Other singlet molecules are restricted and untested. r²SCAN has no exact exchange, and usually puts barriers too low. Spin–orbit coupling is left out, but for the levels of free O, OH and halogen atoms, which are from separate first-order PBE0 runs in our DFT code.", "CCSD(T)": "On restricted Hartree–Fock orbitals with a frozen core, in def2-TZVPP, plus MP2's change on going to def2-QZVPP. It isn't extrapolated to a complete basis. Transition metals' outer s and p shells, and the d shells of Ga to Br and In to I, are correlated in these valence bases with no counterpoise correction, which overbinds their saddles and complexes (by up to 26 kJ/mol, or 39%, in a few tests in MP2).", "thermal_terms": "Ideal gases at 1 bar, of rigid rotors with unscaled harmonic vibrations, each in one conformer. The entropy of modes under about 100 cm⁻¹ is damped by Grimme's formula. All the methods share these terms.", "rates": "Transition-state theory from the free reactants over each saddle, with Eckart's tunnelling. That is in series with their meeting, as hard spheres 5 Å across, and with the products' parting, by detailed balance with such a meeting (or for a single product, with its falling apart at kT/h). They're forward rates, in the limit of high pressure, with any complex in a steady state. An error of 10 kJ/mol changes one eightfold at 300 °C. The shared entropies' error can be tenfold too, and isn't in the spread."}, "known_errors": ["Against measurements on small molecules, ωB97M-V missed three of our five marks. Its reaction enthalpies are off by 7 kJ/mol on average (8%) in 27 cases with no transition metal, which passed, and by 20 (24%) in 14 with one, which missed. Its 16 rates of abstraction are off threefold on average, which passed. Its 12 other rates are off twentyfold, and their changes between like cases by 106%, which missed. The worst are its only two of transition metals: Ti(NMe2)4 with NH3 is ten million times too slow, for no known reason, and Fe(CO)4 with H2, which changes spin, 20,000 times too fast. Its 20 activation energies are off by 7 kJ/mol (42%), which missed. In that order CCSD(T), which lacks that Ti case, is off by 6%, 16%, elevenfold, eightfold and 21%. Four more cases have no calculated rate. Nearly all the rates are of silanes and germanes, and none is of Mo, W, Ru, Rh or Ir, nor of an exchange between centres, a silylation, an addition to an oxo or a transfer of O.", "In 47 random cases with a rate, most of them small, a separate search from other random starts gave one over ten times higher in 1 (2%), by 300,000 times, and over ten times lower in 2.", "DFT refines only the potential's lowest saddle for a stage, unless that fails. "], "molecules": {"Zn(C2H5)2": {"spin": "singlet", "reacting_bonds": ["Zn–C 1.96 Å, order 0.97"], "charges_e": ["Zn +0.48"], "dipole_D": 0.13, "symmetry_number": 2}, "SiHCl3": {"spin": "singlet", "reacting_bonds": ["H–Si 1.47 Å, order 0.94"], "dipole_D": 0.83, "symmetry_number": 3}, "Zn(SiCl3)(C2H5)": {"spin": "singlet", "reacting_bonds": ["Zn–Si 2.36 Å, order 0.85"], "charges_e": ["Zn +0.44"], "dipole_D": 2.83, "symmetry_number": 1}, "C2H6": {"spin": "singlet", "reacting_bonds": ["H–C 1.10 Å, order 0.98"], "dipole_D": 0.0, "symmetry_number": 6}}, "reaction_enthalpy_at_298_K_kJ_mol": {"ωB97M-V": -57.2, "PW6B95-D3(BJ)": -64.7, "PBE0-D3(BJ)": -65.4, "r²SCAN-D4": -58.4, "CCSD(T)": -48.1, "range": "17.3 kJ/mol, 29% of their mean size", "signs": "agree"}, "of_which_zero_point_kJ_mol": 6.1, "reaction_entropy_at_298_K_J_mol_K": -11.4, "ωB97M-V_reaction_free_energy_at_1_bar_kJ_mol": {"100 °C": -52.5, "200 °C": -50.5, "300 °C": -48.4, "400 °C": -46.2}, "paths": [{"whole_spin": "singlet", "tries": 176, "path": "The lowest found. A lower one may exist.", "stages": [{"saddle_between": "the reactants' complex and the products' complex, by descents on the potential, whose saddle is like this one", "imaginary_mode_cm-1": "1435i", "enthalpy_over_the_free_reactants_at_298_K_kJ_mol": {"ωB97M-V": 142.9, "PW6B95-D3(BJ)": 130.3, "PBE0-D3(BJ)": 119.6, "r²SCAN-D4": 118.6, "range": "24.3 kJ/mol, 19% of their mean size", "signs": "agree"}, "of_which_zero_point_kJ_mol": -5.9, "entropy_at_298_K_J_mol_K": -163.4, "parting": ["Zn–C 2.13 Å, order 0.59", "H–Si 1.85 Å, order 0.53"], "forming": ["Zn–Si 2.99 Å, order 0.00", "H–C 1.45 Å, order 0.31"], "other_bonds_between_the_two": ["Zn–H 1.91 Å, order 0.16", "Zn–Cl 2.54 Å, order 0.35"], "charge_on_the_first_reactants_atoms_e": 0.2, "structure_Å": "Zn 0.00 0.00 0.00; C -1.95 0.83 -0.16; H -1.61 1.33 0.78; H -2.15 1.67 -0.84; C -3.19 -0.01 0.11; H -3.46 -0.61 -0.78; H -3.03 -0.72 0.94; H -4.07 0.61 0.35; C 1.90 0.25 0.36; H 2.03 0.54 1.42; H 2.25 1.11 -0.23; C 2.75 -1.00 0.04; H 3.82 -0.82 0.23; H 2.44 -1.86 0.64; H 2.65 -1.29 -1.02; Cl 0.44 -1.72 -3.54; Si -1.21 -1.44 -2.32; H -1.43 0.06 -1.27; Cl -2.64 -2.73 -3.06; Cl -0.58 -2.42 -0.48"}]}], "rates": {"°C": [100, 200, 300, 400], "log10_rate_constant_cm3_per_molecule_and_s": {"ωB97M-V": [-34.3, -30.4, -27.7, -25.8], "PW6B95-D3(BJ)": [-32.6, -29.0, -26.6, -24.8], "PBE0-D3(BJ)": [-31.1, -27.8, -25.6, -24.0], "r²SCAN-D4": [-31.0, -27.7, -25.5, -23.9], "range": [3.3, 2.7, 2.2, 1.9]}, "ωB97M-V_log10_chance_per_collision": [-24.8, -20.9, -18.3, -16.4], "ωB97M-V_limited_at_300_°C_by": "a saddle", "ωB97M-V_tunnelling_factor_at_the_highest_saddle": [5.7, 2.6, 1.8, 1.5]}, "run_times": ["search over shapes, conformers and spins, with the learned potential OrbMol-v2, 4 runs (5 to 15 atoms): 12 to 30 s each on 4 vCPUs (AMD EPYC).", "ωB97X-D3(BJ) relaxations and vibrations, and single points in four functionals, in PySCF, 3 runs (5 to 15 atoms): 83 to 738 s each on 8 vCPUs (AMD EPYC, Intel Xeon).", "ωB97X-D3(BJ) relaxations and vibrations, and single points in four functionals, in PySCF (8 atoms): 34 s on 4 vCPUs (AMD EPYC).", "search for a reaction's path, with the learned potential OrbMol-v2, 2 runs (20 atoms): 636 to 672 s each on 16 vCPUs (AMD EPYC).", "ωB97X-D3(BJ) saddle search and vibrations, and single points in four functionals, in PySCF (20 atoms): 1,324 s on 16 vCPUs (AMD EPYC).", "CCSD(T) in a triple-zeta basis, and MP2 in that and a quadruple-zeta one, in PySCF, 2 runs (12 to 15 atoms): 1,568 to 3,967 s each on 16 vCPUs (AMD EPYC).", "CCSD(T) in a triple-zeta basis, and MP2 in that and a quadruple-zeta one, in PySCF, 2 runs (5 to 8 atoms): 32 to 143 s each on 4 vCPUs (AMD EPYC, Intel Xeon)."]}